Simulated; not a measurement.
{"formula": "ScPaS3", "space_group": "Cmcm", "property": "orbital make-up of the electronic states", "method": {"name": "r²SCAN, with Löwdin's projections of the states", "program": "our DFT code", "known_error": "In our tests on 61 crystals, our DFT code and VASP agreed within 0.05 eV on a centre and 1 point on a share nine times in ten, but another choice of orbitals often changes a share by 10 to 60% of itself, and typically moves a centre by 0.1 eV, or by 0.3 for an early metal's d and 0.7 for a metal's p."}, "notes": ["Our DFT code projects the states on free atoms' orbitals, made orthogonal by Löwdin's method, and our own script averages over energy, so counts and shares are approximate.", "A shell's centre is the mean energy of the middle 80% of its filled states, over all its element's atoms, and its marks are the means around their 10% and 90% points. Its count includes its share of the bonds, so a formally empty shell has one too.", "In reality the 5f states of Pa are much changed by spin–orbit coupling and by correlation, which are left out, so their figures are only a rough guide.", "The shares of the highest filled and the lowest empty state are means over any states that are degenerate with them. Those within 0.3 eV can differ, since a flatter band nearby can outweigh that state.", "The rest of the states lies in shells that aren't named, such as most elements' outer s, or in no orbital, as between the atoms. Most metals' empty p shells aren't projected on, so their neighbours' counts and shares take in part of that weight.", "The d shells of Sc and Pa are wide enough to take in part of the neighbours' states, so their weight in the filled states can be too high.", "The remaining notes are on the crystal's structure and ground state.", "Few compounds of Pa have been made, so a missing competing phase is likelier than usual.", "A partly filled 5f shell has several states in r²SCAN, and a calculation can end in one that is up to 0.1 eV per atom above the lowest, with another gap and another ranking of the magnetic orders.", "r²SCAN puts the filled 5f levels of protactinium too high and the empty ones too low, so the real gap may be much wider than r²SCAN's.", "The ground state's two gaps alone don't show whether spin–orbit coupling has inverted the bands.", "r²SCAN can choose the wrong magnetic order, or give one to a crystal that really has none."], "caution": "The crystal's structure or ground state is in some doubt; see the notes after the results.", "structure": {"cell": {"a": 3.746, "b": 12.155, "c": 9.216}, "sites": [["Sc", "4a", 0, 0, 0], ["Pa", "4c", 0, 0.2473, 0.25], ["S", "4c", 0, 0.9159, 0.25], ["S", "8f", 0, 0.359, 0.5625]], "relaxed_in": "r²SCAN", "starting_structure": "a guess, made by putting other elements into another crystal's structure, and relaxing or resizing it with learned potentials"}, "values": {"filled_shells": {"Sc 3d": {"electrons_per_atom": 1.7, "centre_eV": null, "lower_mark_eV": null, "upper_mark_eV": -0.5}, "Pa 6d": {"electrons_per_atom": 2.3, "centre_eV": null, "lower_mark_eV": null, "upper_mark_eV": -2.1}, "Pa 5f": {"electrons_per_atom": 1.9, "centre_eV": -1.08, "lower_mark_eV": -4.3, "upper_mark_eV": -0.1}, "S 3p": {"electrons_per_atom": 4.6, "centre_eV": -4.4, "lower_mark_eV": -6.0, "upper_mark_eV": -3.0}}, "shares_within_0.3_eV_of_the_valence_band_top_percent": {"Pa 5f": 82, "Sc 3d": 11, "S 3p": 3, "Pa 6d": 3, "the rest": 2}, "shares_within_0.3_eV_of_the_conduction_band_bottom_percent": {"Pa 5f": 60, "Sc 3d": 23, "Pa 6d": 9, "S 3p": 5, "the rest": 4}, "shares_of_the_highest_filled_state_percent": {"Pa 5f": 92, "Sc 3d": 4, "S 3p": 3, "the rest": 1}, "shares_of_the_lowest_empty_state_percent": {"Pa 5f": 83, "Pa 6d": 6, "Sc 3d": 5, "S 3p": 3, "the rest": 3}}, "ground_state": {"method": "r²SCAN", "program": "our DFT code", "energy_above_hull_meV_per_atom": 0, "magnetic_order": "antiferromagnetic"}, "notes_on_the_results": {"notes": ["Part of Sc 3d lies far down, among the s bands, which pull its lower mark down to −10.1 eV, and can pull its centre too, which comes out at −4.11 eV, so neither is given as a value.", "Part of Pa 6d lies far down, among the s bands, which pull its lower mark down to −14.0 eV, and can pull its centre too, which comes out at −5.95 eV, so neither is given as a value.", "Energies are from the valence-band top, and states are counted down to −12 eV, or −17 for Sc 3d, Pa 6d and S 3p. A shell may have gaps between its marks, so its centre is a mean and needn't be a level. Weight in a distant band can pull a mark far out, and the centre too.", "The remaining notes are on the crystal's structure and ground state.", "The ground state's moments on protactinium are the spins alone, without the orbital moments that spin–orbit coupling brings. The real moments on protactinium, and their order, may be quite different, or they may vanish."]}, "run_times": {"this_property": ["Our DFT code, r²SCAN single point with density of states (10 atoms, 256 k-points, 1,536-point k-mesh for the density of states, spin-polarised): 2.8 min on 16 vCPUs (Intel Xeon)."]}}